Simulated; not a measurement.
{"formula": "AgCmSe2", "space_group": "P-42_1m", "property": "Bader charges", "method": {"name": "r²SCAN+rVV10, with Bader's analysis of the density", "program": "our DFT code", "known_error": "In our tests on over 100 crystals, our DFT code's and VASP's mean charges of an element differed by 0.01 e in the median, and by about 0.3 e at most, in perchlorates, where our DFT code's match a calculation with all the electrons."}, "notes": ["A Bader charge is not an oxidation state: in a salt it's usually smaller, and in an alloy it also counts how the atoms share the space.", "Our own script averages the atoms' charges, and gives any maximum of the density on a bond between two like atoms of a non-metal or metalloid to those atoms.", "The values leave out spin–orbit coupling.", "The remaining notes are on the crystal's structure and ground state.", "Nearly all the compounds of Cm from which the hull is built are copies of like elements' compounds, so a missing competing phase is likelier than usual.", "The gap in r²SCAN+rVV10 is typically 20 to 30% too narrow, by our tests.", "r²SCAN+rVV10 can choose the wrong magnetic order, or give one to a crystal that really has none."], "values": {"mean_charges_e": {"Ag": 0.27, "Cm": 1.77, "Se": -1.02}, "mean_basin_volumes_Å3": {"Ag": 21.7, "Cm": 19.9, "Se": 29.7}}, "structure": {"cell": {"a": 6.823, "c": 4.339}, "sites": [["Ag", "2a", 0, 0, 0], ["Cm", "2c", 0, 0.5, 0.2161], ["Se", "4e", 0.2026, 0.7026, 0.7252]], "relaxed_in": "r²SCAN+rVV10", "starting_structure": "a guess, made by putting other elements into another crystal's structure, with its cell estimated from like compounds, by learned potentials and a fit to DFT's volumes"}, "ground_state": {"method": "r²SCAN+rVV10", "program": "our DFT code", "energy_above_hull_meV_per_atom": 7, "magnetic_order": "antiferromagnetic"}, "run_times": {"this_property": ["Our DFT code, r²SCAN+rVV10 single point with Bader charges (16 atoms, 96 k-points, spin-polarised): 2.1 min on 16 vCPUs (Intel Xeon)."]}}